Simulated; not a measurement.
{"what": "One Ar atom of 15 eV hits bare amorphous Al₂O₃, along the normal, as an ion from a plasma would", "aimed_at": "point 1 of an evenly scattered sequence", "series": "Other records change one of the energy, the projectile, the angle, the aim and the surface.", "method": "Born–Oppenheimer dynamics on r²SCAN forces from plane-wave PAW DFT in VASP, at a cutoff of 400 eV, with the PAW files Al_GW, O_GW_new, H_GW and Ar_GW, the Γ point, Gaussian smearing of 0.08 eV and no dipole correction. Our script moved the atoms by velocity Verlet, with a varying time step. The slab was relaxed in r²SCAN, to forces of 0.03 eV/Å, and starts at rest, with no thermal or zero-point motion. The Ar arrives as a neutral atom with 15 eV far from the surface, and stands for an ion that has been neutralised on its way in. The atoms at the slab's back are on weak springs, with friction and a mass of at least 16 daltons, so that they take up the shock as a deep solid would. Atoms over 6.0 Å to the side of the first contact have a weaker friction, which takes up what would have spread sideways, unless the projectile has touched them or they're off their sites. Spin-polarised states are tried as atoms come loose. They're also tried every 70 steps while a bond is broken. From 186 fs on, up to 32 more trials come every four steps while a recoil of B, C, N, O, S, Se, Mo or W that has been torn from its bonds has no moment, or has come back with a high spin (when a lower one is tried), and up to 20 of them every ten steps while a bond is broken and there's no spin. A torn recoil counts as loose. If a trial's state is lower, and the atom or group that gains the moment is loose, that gets the difference back as motion, having been pulled back by too high a state. Otherwise the difference is lost. Whatever comes clear of the slab is taken out of the cell, and its energy is corrected for the rest of its way by calculating it and the slab apart. The run ends 60 fs after the last atom had 1 eV or was on its way out, or at a limit of time or steps. It goes on for up to 510 fs after the hardest collision while a halogen, or a projectile heavier than He, is driven in and most of the energy is potential, since it may then rebound. This one first stopped at 186 fs, and was continued in case a displaced atom had been slow only at its turning point. If a bond has changed, an atom other than H is over 2 Å from its place, or the slab has gained or lost an atom, it's then relaxed with its back held, which is a sudden quench.", "surface": "The slab was cut from a glass that the learned potential PET-MAD-S 1.6 quenched from the melt, and that r²SCAN+rVV10 relaxed to zero stress. Its lower part is held, and carries three split water molecules. That potential placed the water, and annealed the slab, and r²SCAN+rVV10 then chose among several forms. This is one patch of 1.1 nm² of one glass, whose sites differ from each other and from other patches'. For this impact it was repeated sideways, to 2 times the area. The cell is Al₇₂O₁₁₄H₁₂, over 222 Å², and 10.1 Å thick. Here only 60 atoms count as its back, and the rest are free.", "known_errors": "This is one trajectory, and no yield or mean. The first collision changes smoothly with the aim and the energy, but what leaves and what damage stays can change wholly with a shift of a few tenths of an Å, as a real surface's vibrations would bring. The surface is undamaged, where one under a plasma is soon disordered. The electrons stay in their ground state, so an ion's neutralisation energy and any heating of the electrons are left out. Along the part of its path that lies no more than 1 Å outside the slab, Lindhard and Scharff's formula puts the projectile's loss to them at 0.4 eV (2% of its energy), which is only a rough guide for so slow an atom, and ignores the slab's gap, which should lessen it. The usual cells' sizes and frictions were tested with the learned potential NEP89 and a ZBL repulsion, on 780 impacts of Ar at 25 to 75 eV on 13 surfaces, against cells of about 800 to 1,500 atoms, which for the amorphous ones were wider but no deeper. The projectile's fate was the same in 97%, and the energy that it kept differed by a mean 0.4% of the impact's. Where either cell lost an atom off its top, both lost as many in about 70%. The counts of broken bonds differed by 28% of their mean. This sort of impact hasn't been checked against measurements.", "doubts": ["Some of these results are doubtful; see the notes after them."], "depths": "Depths count down from the host's top, which is the highest atom of its own elements in the slab at rest, outside any loose molecule, and are negative above that. Bonds are judged by distance.", "first_atoms_near_the_line_of_flight_in_r²SCAN": [{"atom": "O", "depth_Å": 0.64, "off_the_line_by_Å": 0.79, "bonded_to": "3 Al", "its_shortest_bond_Å": 1.7, "Bader_charge_e": -1.64}, {"atom": "Al", "depth_Å": 1.16, "off_the_line_by_Å": 0.88, "bonded_to": "4 O", "its_shortest_bond_Å": 1.69, "Bader_charge_e": 2.46}, {"atom": "O", "depth_Å": 1.85, "off_the_line_by_Å": 1.96, "bonded_to": "3 Al", "its_shortest_bond_Å": 1.75, "Bader_charge_e": -1.66}, {"atom": "O", "depth_Å": 2.64, "off_the_line_by_Å": 1.13, "bonded_to": "3 Al", "its_shortest_bond_Å": 1.78, "Bader_charge_e": -1.68}], "outcome_in_r²SCAN": "The Ar is reflected, and keeps 1.53 eV (10.2% of its energy). Nothing else leaves within 546 fs. Once relaxed, atoms of the slab that have moved by over 1 Å: 2 Al and 3 O (the deepest began 4.1 Å beneath the host's top). The furthest move is 1.41 Å. Bonds between its remaining atoms that are broken: 5 Al–O. New ones: 7 Al–O (1.80 to 2.17 Å).", "the_trajectory_in_r²SCAN": {"fs": 546, "steps": 194, "the_projectile's_greatest_depth_Å": -0.2, "its_closest_approaches_Å": {"Al": 1.76, "O": 1.86}, "what_came_clear": [{"what": "Ar", "through": "the top", "clear_after_fs": 126, "kinetic_energy_far_away_eV": 1.53, "degrees_from_the_normal": 48, "turned_by_degrees": 132, "cost_of_the_rest_of_its_way_when_taken_out_eV": 0.03}], "greatest_kinetic_energy_of_one_of_the_slab's_atoms_eV": {"Al": {"in_the_trajectory": 2.63, "from_a_head-on_collision_of_two_free_atoms": 14.44}, "O": {"in_the_trajectory": 3.01, "from_a_head-on_collision_of_two_free_atoms": 12.25}}, "where_the_energy_is_at_the_end_eV": {"the_motion_of_all_that_left": 1.53, "the_motion_of_all_that_stayed": 1.97, "potential_energy": 2.1, "taken_up_by_friction": 10.19, "lost_by_the_total's_error": -0.8}, "some_steps": {"columns": ["fs", "the projectile's depth, Å", "its kinetic energy, eV", "its nearest atom, Å", "the slab's kinetic energy, eV", "the potential energy, eV"], "rows": [[1.3, -2.64, 15.02, "O 3.38", 0.0, -0.02], [8.9, -1.99, 14.88, "O 2.75", 0.0, 0.12], [16.7, -1.34, 13.51, "O 2.17", 0.08, 1.41], [25.4, -0.71, 7.85, "O 1.86", 2.16, 5.0], [34.2, -0.31, 2.23, "Al 1.76", 3.93, 8.93], [46.5, -0.2, 0.77, "Al 2.12", 7.88, 6.44], [70.8, -0.55, 1.51, "O 2.90", 6.92, 6.63], [93.1, -0.96, 1.57, "O 3.34", 6.79, 6.4], [117.1, -1.41, 1.56, "O 3.71", 6.18, 6.64], [159.1, null, null, null, 5.25, 6.59], [537.1, null, null, null, 1.8, 2.4]]}}, "the_hardest_collision": {"about": "The step with the greatest force on the projectile, before anything had left. Its potential energy counts from the slab at rest and the projectile far away, and is a single point in each method on r²SCAN's structures.", "fs": 34.2, "depth_Å": -0.31, "nearest_atom": "Al", "distance_Å": 1.76, "r²SCAN_force_eV_per_Å": 17.0, "the_projectile's_kinetic_energy_eV": 2.23, "potential_energy_eV": {"r²SCAN": 8.93, "r²SCAN+rVV10": 8.78, "PBEsol": 8.68, "RPBE": 9.81}, "the_methods'_spread": "1.13 eV, which is 8% of the impact's energy", "potential_energy_in_tests_eV": {"r²SCAN with a cutoff of 600 eV": 8.87}}, "afterwards": {"about": "The slab was relaxed in r²SCAN to forces of 0.06 eV/Å, which can leave a few tenths of an eV of strain. The lasting energy is that of this slab, and of each atom or group that was taken out, relaxed and at rest, over the untouched slab's and the free projectile's. The other methods' are single points on r²SCAN's structures.", "lasting_energy_eV (negative is downhill)": {"r²SCAN": 1.44, "r²SCAN+rVV10": 1.37, "PBEsol": 1.32, "RPBE": 1.87}, "methods_on_its_sign": "they agree", "starting_places_with_no_like_atom_within_1_Å": "2 Al and 3 O", "the_furthest_moves_of_over_1_Å": ["O from 0.19 0.77 -0.64 to 0.41 0.89 -2.03", "Al from 0.23 -0.84 -1.16 to 0.60 -0.84 -2.47", "Al from -0.39 -1.63 -4.06 to -0.37 -2.44 -4.98", "O from 0.04 2.35 -2.57 to -0.41 3.28 -3.03", "O from 0.17 -2.50 -0.84 to 0.98 -2.32 -1.43"]}, "starting_structure": {"about": "36 atoms at and beneath the first contact, relaxed in r²SCAN. All places are in Cartesian Å, with x and y from the aim, and z from the host's top. The line of flight crosses x = y = 0 at z = 2.01.", "cell": [[10.29, 10.699, 0.0], [-10.437, 10.699, 0.0], [0.0, 0.0, 24.1]], "r²SCAN_gap_on_these_k-points_eV": 4.3, "atoms": ["O 0.27 3.35 0.00", "Al 1.85 3.52 -0.49", "O 0.19 0.77 -0.64", "O 0.17 -2.50 -0.84", "Al -0.78 2.26 -0.93", "Al 0.23 -0.84 -1.16", "O -2.41 1.19 -1.18", "O -2.06 3.61 -1.22", "O 4.82 0.41 -1.23", "O 2.57 2.11 -1.27", "O -2.15 -4.29 -1.46", "O -3.50 -1.66 -1.58", "Al 4.25 1.92 -1.69", "Al -3.38 2.59 -1.72", "Al -3.65 -3.42 -1.72", "O 1.86 -0.60 -1.85", "Al -0.64 -3.52 -1.92", "Al 1.38 1.15 -2.18", "Al -2.57 -0.20 -2.24", "Al -5.00 -0.83 -2.25", "O 2.71 -3.84 -2.51", "Al 2.47 -2.09 -2.54", "O 0.04 2.35 -2.57", "O -0.90 -0.68 -2.64", "O 4.22 -1.97 -2.85", "O -3.92 0.02 -3.39", "O -3.30 2.49 -3.44", "O 1.99 3.90 -3.51", "O -1.23 -3.11 -3.60", "O 1.29 -2.09 -3.89", "Al -0.39 -1.63 -4.06", "O 1.67 1.14 -4.08", "Al 0.45 2.56 -4.30", "O -1.22 2.08 -4.96", "Al 2.84 0.54 -5.31", "O -0.87 -0.90 -5.54"]}, "notes_on_the_results": {"doubts": ["The total energy rose by up to 0.82 eV (5% of the impact's energy)."]}, "run_times": ["r²SCAN relaxation in VASP (198 atoms): 1,789 s on 32 vCPUs (AMD EPYC).", "single points of a free atom or molecule in VASP, in several spin states (r²SCAN), 2 runs (1 atoms): 32 to 34 s each on 16 vCPUs (AMD EPYC, Intel Xeon).", "a leg of a r²SCAN trajectory in VASP, 6 runs (199 atoms): 2,408 to 7,787 s each on 32 vCPUs (AMD EPYC).", "r²SCAN relaxation in VASP, after an impact, 2 runs (198 atoms): 2,510 to 5,645 s each on 32 vCPUs (AMD EPYC).", "single points in VASP (r²SCAN, r²SCAN+rVV10, PBEsol, RPBE), 3 runs (198 to 199 atoms): 438 to 621 s each on 32 vCPUs (AMD EPYC).", "single points of a free atom or molecule in VASP, in several spin states (r²SCAN, r²SCAN+rVV10, PBEsol, RPBE) (1 atoms): 54 s on 16 vCPUs (AMD EPYC).", "r²SCAN single point in VASP, with Bader's charges by critic2 (198 atoms): 412 s on 32 vCPUs (AMD EPYC).", "single point in VASP (r²SCAN), 2 runs (198 to 199 atoms): 354 to 541 s each on 32 vCPUs (AMD EPYC)."]}